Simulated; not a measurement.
{"property": "local vibrational modes of a defect", "host": "bixbyite Y₂O₃", "formula": "Y2O3", "defect": "Ca on a site of Y paired with Si on a site of Y", "symbol": "Ca_Y–Si_Y", "charge": "+1", "space_group_of_the_host": "Ia-3", "series": ["Local modes of Si on a site of Y paired with another defect, in bixbyite Y₂O₃", "Local modes of Ca_Y–Si_Y in bixbyite Y₂O₃, by charge", "Local modes of Ca_Y–Si_Y(+1) across hosts"], "method": "Every value is calculated by DFT, and not measured, in the plane-wave PAW program VASP 6.6.1, and is in the meta-GGA r²SCAN unless it's under another method's name. The cell has 80 sites, on the lattice of r²SCAN in our DFT code, with one mean-value k-point, a cutoff of 500 eV and the PAW files Ca_sv_GW, O_GW_new, Si and Y_sv. Its charge has a uniform background, and its forces no correction for that. Each run began with a rough one in PBEsol, from neutral atoms, whose mismatch in charge can set off a BRMIX warning there. The form and spin that it starts from were the lowest at this charge in HSE06, in a search of many sites, shapes and spins in our DFT code, on an earlier build, in which this charge is stable for some Fermi levels. That leaves out states whose carrier spreads into the host's bands. Such a search misses a lower form in about 4% of cases. r²SCAN relaxed that start, and moved the light atom (Si#1) by ±0.02 Å along three axes. The other force constants began as the perfect supercell's in r²SCAN, with guessed springs for new bonds. Those that a local mode needs were then calculated, by further moves along it, until at least 95% of it lay along calculated moves. That analysis is by our own code. To compare methods, the screened hybrid HSE06 and the GGAs PBEsol and RPBE were each set to relax the defect in that cell, and to move it there along the highest of those modes, up to three (only the highest of a degenerate set), allowing for a small change in their shape. All keep that one lattice. Each method's own would change its values. There is no dispersion term, spin–orbit coupling, temperature or zero-point expansion of the lattice.", "lab_check": "For modes of heavier atoms, r²SCAN passed a check against 45 measured lines in semiconductors, with none in an oxide. It found no mode for one. Its harmonic values of the rest were 2.0% off on average and 9% at worst, and its changes between defects in one host were 8% off, with the right sign in 269 of the 270 that were over 3%. HSE06 was about 2% off, and PBEsol and RPBE 3 to 4% too low. Over both H and heavier atoms, 45 isotope shifts were 4.6% off. Most of the measured lines were read in abstracts, reviews and tables, and no mode in a gap of the host's bands was among them.", "known_error": "In 95 defects in oxides, nitrides and other crystals with wide gaps, a cell of about twice this size changed local modes by 0.5% on average and 2.6% at most, but for one that relaxed otherwise. A 2×2×2 k-mesh changed those of about 120 defects by 0.2% on average and 3% at most. Harder PAW files at 950 eV changed 115 defects' modes by 0.5% on average and 7% at most. Moving every atom changed three defects' by at most 0.2%. A mode near a band's edge can count as local in one cell and not in another, and one can be missed if it's weakly localised, above all in a gap, or if it lies mostly on a displaced neighbour. Under 1,000 cm⁻¹ HSE06's values, which come from its forces, are now and then rough. ", "definitions": "A local mode here lies outside the perfect crystal's phonon bands (over 1% above their top, or in a gap and 2.5% clear of them), and has at least 30% of its kinetic energy on the light atoms and their neighbours. The defect's other atoms may have modes of their own, which are given apart, and only where they were calculated and lie over 2% above the bands. The point group is that of the atoms within about 3 Å of the defect, to 0.05 Å. Modes that it makes degenerate are given as one, at their mean, since the cell's shape and its k-points can split them, and can lower the point group too. Wavenumbers are harmonic unless they're called anharmonic, and are for each element's commonest isotope. Whether a mode shows in infrared absorption or Raman scattering isn't calculated. A light atom's force constants and own wavenumbers are with every other atom held, along its three principal axes, and aren't lines of a spectrum. Its quartiles are those of the wavenumbers among which its kinetic energy along that axis is shared once all atoms move. Inside the host's bands these are rough, since they rest mostly on the perfect crystal's force constants, and are no sharp lines. A small v is a vacancy.", "structure_in_r²SCAN": {"shape": "One Si lies 0.38 Å from a 6-fold site of Y, with 4 O at 1.67 to 1.69 Å. One Ca lies on a 6-fold site of Y, with 6 O at 2.33 to 2.68 Å. Those two atoms are 3.76 Å apart.", "point_group": "C1", "atoms_Å": {"Si#1": "0.000 0.000 0.000", "O#2": "-0.813 1.029 1.031", "O#3": "1.027 0.859 -1.017", "O#4": "-0.912 -1.037 -0.967", "O#5": "1.018 -0.939 0.966", "Ca#6": "-2.699 -0.024 2.615", "O#7": "-1.799 -1.820 1.411"}, "largest_force_left_eV/Å": 0.009}, "electrons_in_r²SCAN": {"net_spin_μB": 1, "moments_in_the_atoms'_spheres_μB": {"O#4": 0.11, "O#7": 0.65}, "least_gap_within_one_spin_at_the_k_point_eV": 0.77, "energies_of_other_net_spins_above_it_unrelaxed_eV": {"3 μB": 4.62}}, "top_of_the_host's_phonon_bands_in_r²SCAN": "619 cm⁻¹, from the force constants of a perfect cell of 160 sites. Those lack the long-range field of the longest longitudinal optical waves, which may lie higher, or in a gap. Without that field a gap among the optical bands can also close, and a mode in it then isn't listed.", "local_modes": [{"r²SCAN_wavenumber_cm⁻¹": 806, "degeneracy": 1, "lies": "30% above the host's phonon bands", "motion": "It mainly stretches O#2–Si#1.", "shares_of_its_kinetic_energy": {"Si#1": 0.46, "O#2": 0.33, "O#3": 0.12, "O#4": 0.04}, "moves_for_a_longest_of_1": {"Si#1": "0.45 -0.37 -0.67", "O#2": "-0.51 0.62 0.60", "O#3": "-0.37 -0.27 0.38", "O#4": "0.15 0.24 0.24", "O#5": "-0.09 0.08 -0.03"}, "changes_of_bonds_with_those_moves": {"Si#1–O#2": 1.86, "Si#1–O#3": -1.08, "Si#1–O#4": -0.73, "Si#1–O#5": -0.21}, "direction_of_Si#1's_move": "14° from a ⟨111⟩ direction", "isotopes_in_r²SCAN": [{"change": "³⁰Si in place of ²⁸Si at Si#1", "wavenumber_cm⁻¹": 794, "shift_cm⁻¹": -12.2}, {"change": "¹⁸O in place of ¹⁶O at O#2", "wavenumber_cm⁻¹": 795, "shift_cm⁻¹": -11.1}], "by_method_cm⁻¹": {"r²SCAN": 806, "HSE06": 817, "PBEsol": 768, "RPBE": 774}, "methods'_range_as_%_of_their_mean": 6.2}, {"r²SCAN_wavenumber_cm⁻¹": 780, "degeneracy": 1, "lies": "26% above the host's phonon bands", "motion": "It mainly stretches O#3–Si#1.", "shares_of_its_kinetic_energy": {"O#3": 0.42, "Si#1": 0.39, "O#2": 0.07, "O#4": 0.06}, "moves_for_a_longest_of_1": {"Si#1": "-0.31 -0.65 0.11", "O#2": "-0.16 0.30 0.23", "O#3": "0.59 0.55 -0.59", "O#4": "0.21 0.25 0.20", "O#5": "-0.04 0.10 -0.06"}, "changes_of_bonds_with_those_moves": {"Si#1–O#2": 0.58, "Si#1–O#3": 1.58, "Si#1–O#4": -0.88, "Si#1–O#5": -0.35}, "direction_of_Si#1's_move": "21° from a ⟨110⟩ direction", "isotopes_in_r²SCAN": [{"change": "³⁰Si in place of ²⁸Si at Si#1", "wavenumber_cm⁻¹": 770, "shift_cm⁻¹": -9.6}, {"change": "¹⁸O in place of ¹⁶O at O#3", "wavenumber_cm⁻¹": 762, "shift_cm⁻¹": -17.4}], "by_method_cm⁻¹": {"r²SCAN": 780, "HSE06": 789, "PBEsol": 736, "RPBE": 747}, "methods'_range_as_%_of_their_mean": 7.0}, {"r²SCAN_wavenumber_cm⁻¹": 767, "degeneracy": 1, "lies": "24% above the host's phonon bands", "motion": "It mainly stretches O#5–Si#1.", "shares_of_its_kinetic_energy": {"O#5": 0.55, "Si#1": 0.35, "O#4": 0.03}, "moves_for_a_longest_of_1": {"Si#1": "-0.42 0.18 -0.39", "O#2": "-0.01 0.05 0.06", "O#3": "0.07 0.02 -0.03", "O#4": "0.15 0.12 0.15", "O#5": "0.61 -0.56 0.57"}, "changes_of_bonds_with_those_moves": {"Si#1–O#4": -0.58, "Si#1–O#5": 1.58}, "direction_of_Si#1's_move": "17° from a ⟨111⟩ direction", "isotopes_in_r²SCAN": [{"change": "³⁰Si in place of ²⁸Si at Si#1", "wavenumber_cm⁻¹": 759, "shift_cm⁻¹": -8.4}, {"change": "¹⁸O in place of ¹⁶O at O#5", "no_value": "It then mixes with other modes, or no longer counts as local."}], "by_method_cm⁻¹": {"r²SCAN": 767, "HSE06": 770, "PBEsol": 740, "RPBE": 751}, "methods'_range_as_%_of_their_mean": 4.0}, {"r²SCAN_wavenumber_cm⁻¹": 740, "degeneracy": 1, "lies": "19% above the host's phonon bands", "motion": "It mainly stretches O#4–Si#1.", "shares_of_its_kinetic_energy": {"O#4": 0.45, "O#2": 0.21, "O#3": 0.11, "O#5": 0.1, "Si#1": 0.1}, "moves_for_a_longest_of_1": {"Si#1": "0.31 0.12 0.12", "O#2": "-0.40 0.41 0.37", "O#3": "0.26 0.26 -0.32", "O#4": "-0.60 -0.61 -0.52", "O#5": "0.24 -0.31 0.28"}, "changes_of_bonds_with_those_moves": {"Si#1–O#2": 0.67, "Si#1–O#3": 0.31, "Si#1–O#4": 1.31, "Si#1–O#5": 0.29}, "isotopes_in_r²SCAN": [{"change": "³⁰Si in place of ²⁸Si at Si#1", "wavenumber_cm⁻¹": 736, "shift_cm⁻¹": -3.2}, {"change": "¹⁸O in place of ¹⁶O at O#4", "wavenumber_cm⁻¹": 719, "shift_cm⁻¹": -20.5}]}], "light_atoms_in_r²SCAN": [{"atom": "Si#1", "neighbours_Å": {"O#2": 1.668, "O#3": 1.682, "O#4": 1.685, "O#5": 1.688}, "principal_axes": [{"axis": "0.46 -0.47 -0.75", "force_constant_eV/Å²": 37.1, "own_wavenumber_cm⁻¹": 601, "quartiles_cm⁻¹": [240, 570, 810]}, {"axis": "-0.59 -0.80 0.13", "force_constant_eV/Å²": 34.0, "own_wavenumber_cm⁻¹": 575, "quartiles_cm⁻¹": [260, 480, 780]}, {"axis": "0.66 -0.38 0.64", "force_constant_eV/Å²": 31.6, "own_wavenumber_cm⁻¹": 554, "quartiles_cm⁻¹": [220, 480, 770]}]}], "bonds_by_method_Å": {"mean from Si#1 to O#2, O#3, O#4 and O#5": {"r²SCAN": 1.681, "HSE06": 1.679, "PBEsol": 1.694, "RPBE": 1.694}}, "host_crystal": {"primitive_cell_Å": ["5.3045 5.3045 5.3045", "5.3045 -5.3045 -5.3045", "-5.3045 5.3045 -5.3045"], "supercell_matrices": {"80 sites": [[1, 0, 1], [0, 1, 1], [-1, -1, 0]]}}, "run_times": ["r²SCAN relaxation, force constants and local modes, in VASP, in the small cell (80 atoms): 5,324 s on 16 vCPUs (AMD EPYC).", "HSE06 relaxation and displacements, in VASP, in the small cell (80 atoms): 8,211 s on 32 vCPUs (AMD EPYC).", "PBEsol relaxation and displacements, in VASP, in the small cell (80 atoms): 2,122 s on 16 vCPUs (AMD EPYC).", "RPBE relaxation and displacements, in VASP, in the small cell (80 atoms): 3,258 s on 16 vCPUs (Intel Xeon).", "r²SCAN single point at another spin, in VASP, in the small cell (80 atoms): 523 s on 16 vCPUs (AMD EPYC)."]}